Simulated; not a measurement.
{"series": "Adsorption of oxidants on hydroxylated monoclinic HfO₂(-111), with 2.3 terminal OH and 2.3 bridging OH per nm²", "what_changes": "the oxidant", "about": "These values are gathered from the members' own records, and the series may have further members that aren't given here. A pair of members is compared in the methods that have both. The methods disagree on it if two put it in opposite orders, each by more than any stated margin, and it's otherwise too close to tell if one is within that margin. Signs are counted likewise. A percentage is null where the mean size is within the margin. Agreement between methods doesn't show that they're right.", "quantities": [{"quantity": "adsorption energy, in eV", "methods_and_checks": ["Plane-wave PAW DFT, with one adsorbate in a periodic slab's cell. A learned potential proposed the poses, r²SCAN+rVV10 relaxed the best, and the other functionals took its lowest structure, which they relaxed again on metals and left as it was elsewhere, so another form may be lower in them. Each value is for the lowest structure found in which the adsorbate stays whole, counted from the clean slab and the free adsorbate, and is negative for binding. A member that reacted in every start, or in effect in its lowest structure, is missing. Reactions weren't searched for and no barrier was calculated, so a member with no remark on a lower product may be only metastable too. Members can also differ in their cell, as each one's coverage shows, and unlike surfaces in their slab's thickness and in how fully they're ended."], "members": [{"member": "H2O", "note": "0.8 per nm²; O bonded to the surface's Hf at 2.29 Å, hydrogen-bonded; its class is unchecked against measurements", "r²SCAN+rVV10": -1.4, "rev-vdW-DF2": -1.23, "RPBE-D3": -1.11, "HSE06-D3": -1.31, "ωB97M-V": -1.38}, {"member": "H2O2", "note": "0.8 per nm²; O bonded to the surface's Hf at 2.30 Å, hydrogen-bonded; its class is unchecked against measurements", "r²SCAN+rVV10": -1.59, "rev-vdW-DF2": -1.4, "RPBE-D3": -1.26, "HSE06-D3": -1.45, "ωB97M-V": -1.54}, {"member": "O2", "note": "0.8 per nm²; O bonded to the surface's Hf at 2.65 Å; its class is unchecked against measurements", "r²SCAN+rVV10": -0.3, "rev-vdW-DF2": -0.2, "RPBE-D3": -0.1, "HSE06-D3": -0.2, "ωB97M-V": -0.28}, {"member": "O3", "note": "0.8 per nm²; O bonded to the surface's Hf at 2.32 Å; its class is unchecked against measurements", "r²SCAN+rVV10": -0.97, "rev-vdW-DF2": -0.79, "RPBE-D3": -0.48, "HSE06-D3": -0.46, "ωB97M-V": -0.45}, {"member": "N2O", "note": "0.8 per nm²; O bonded to the surface's Hf at 2.50 Å; its class is unchecked against measurements", "r²SCAN+rVV10": -0.62, "rev-vdW-DF2": -0.46, "RPBE-D3": -0.35, "HSE06-D3": -0.56, "ωB97M-V": -0.7}, {"member": "CO2", "note": "0.8 per nm²; O bonded to the surface's Hf at 2.28 Å; the search also met a lower product of a reaction, at -1.22 eV in r²SCAN+rVV10; its class is unchecked against measurements", "r²SCAN+rVV10": -1.07, "rev-vdW-DF2": -0.7, "RPBE-D3": -0.17, "HSE06-D3": -1.05, "ωB97M-V": -1.05}], "agreement": {"margin": 0.05, "all methods": {"on_each_member's_sign": {"agree": 6, "disagree": 0}, "on_each_pair's_order": {"agree": 12, "disagree": 3}}, "rev-vdW-DF2 against r²SCAN+rVV10": {"on_each_member's_sign": {"agree": 6, "disagree": 0}, "on_each_pair's_order": {"agree": 14, "disagree": 1}, "mean_difference": 0.195, "mean_absolute_difference_as_percent_of_the_mean_size": 19.7, "mean_absolute_difference_in_changes_between_members_as_percent_of_their_mean_size": 16.3}, "RPBE-D3 against r²SCAN+rVV10": {"on_each_member's_sign": {"agree": 6, "disagree": 0}, "on_each_pair's_order": {"agree": 13, "disagree": 2}, "mean_difference": 0.413, "mean_absolute_difference_as_percent_of_the_mean_size": 41.7, "mean_absolute_difference_in_changes_between_members_as_percent_of_their_mean_size": 47.2}, "HSE06-D3 against r²SCAN+rVV10": {"on_each_member's_sign": {"agree": 6, "disagree": 0}, "on_each_pair's_order": {"agree": 14, "disagree": 1}, "mean_difference": 0.153, "mean_absolute_difference_as_percent_of_the_mean_size": 15.5, "mean_absolute_difference_in_changes_between_members_as_percent_of_their_mean_size": 30.4}, "ωB97M-V against r²SCAN+rVV10": {"on_each_member's_sign": {"agree": 6, "disagree": 0}, "on_each_pair's_order": {"agree": 14, "disagree": 1}, "mean_difference": 0.0917, "mean_absolute_difference_as_percent_of_the_mean_size": 11.9, "mean_absolute_difference_in_changes_between_members_as_percent_of_their_mean_size": 34.8}}}]}